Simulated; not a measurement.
{"material": "Fm-3m Al(100) on P6₃/mmc SrCuAs(10-10)", "family": "metals on semiconductors and insulators", "design": {"substrate": "SrCuAs", "film": "Al", "fit": 1}, "method": "One abrupt interface between two stoichiometric slabs in vacuum, at 0 K, with the film strained to the substrate. Indices are on the axes of each space group's standard setting. Each crystal was relaxed beforehand in r²SCAN+rVV10 in VASP. The learned potential PET-MAD ranked its faces and endings, and with D3 chose the arrangement, and but for magnetic metals and some other magnets set the film's thinning and inner displacements and each slab's far face, which DFT holds as they are. r²SCAN+rVV10 in our DFT code (PAW, 480 eV, dipole correction) relaxed up to 6 Å on each side of the interface, and the same atoms of each slab alone, for up to three pairs of endings. The values are those of the pair with the highest work of separation less the cost of its two cuts, which is the potential's less what the bare slabs gain in DFT. Band edges are those of the unstrained bulk crystals in HSE06, plus any spin–orbit shift from r²SCAN in VASP, lined up by the atoms' potentials in each slab's middle, and followed to the interface along any field there.", "check_against_measurements": {"summary": "The barriers were compared with published measurements on 249 pairs, whatever face was measured and with a pair's two barriers related by its measured gap, and were 0.45 eV off for electrons and 0.53 for holes (root mean square), with the largest misses on wide gaps. Their differences between two substrates under one metal beat predicting none, though for electrons only narrowly without the gaps of over 5 eV, but those between two metals on one substrate didn't: they were 0.44 eV off against 0.38, though 70% of those measured at 0.2 eV or more had the right sign. The works were compared with those of 62 pairs, mostly from liquid drops on ceramics or glass and then raised by 28% (the median by which the solid metals' calculated surface energies exceed their liquids' measured surface tensions), and were 0.76 J/m² too high on average, most of all on nitrides, SiC and diamond, and their differences were worse than predicting none (1.04 against 0.54 J/m²). The dipole is unchecked. Where two metals' barriers were calculated to differ by 0.65 eV or more, the measured difference was typically a third of that, so a ranking of metals is the calculation's, and may not hold in real contacts. The 25 electron barriers that were calculated at 0.6 eV or less, with 1.5 eV or more for holes, were 0.5 eV too low on average. About a fifth of the library was added after this comparison: most of its magnets, ordered alloys and semimetals, every crystal of over 24 atoms, and those with Pr, Nd or a noble gas. Eleven electron barriers with those metals, seven of them Cr's, were then 0.77 eV off, or 0.43 without Cr on BN, which was 2.2 eV too low. Three more were stopped unfinished.", "properties": {"electron barrier": {"bar": "missed, with an error in a change of substrate of 0.63 eV, against a bar of 0.40 and 1.31 for predicting no change", "least_change_taken_as_resolved": "0.65 eV"}, "hole barrier": {"bar": "missed, with an error in a change of substrate of 0.80 eV, against a bar of 0.40 and 1.71 for predicting no change", "least_change_taken_as_resolved": "0.8 eV"}}, "failed": {"a barrier's change between two metals on one substrate": "an error of 0.44 eV, against a bar of 0.40 and 0.38 for predicting no change", "work of separation": "an error in a change of 1.04 J/m², against a bar of 0.45 and 0.54 for predicting no change"}}, "warnings": ["Nothing tests how far the two crystals would react in time, or whether this interface could be grown. Other faces, endings or oxygen contents can give very different values."], "caution": "Some of these results are doubtful; see the notes after them.", "substrate": {"formula": "SrCuAs", "space_group": "P6_3/mmc", "lattice_lengths_A": [4.242, 4.242, 8.512], "face": "(10-10)", "cells_in_the_ending": 1, "outer_planes_before_relaxing": "Cu, As at 1.2 Å, Sr₂ at 2.4 Å", "on_the_relaxed_bare_face": "each element's outermost atom lies at a depth of 0.0 Å for Cu, 0.8 Å for As and 2.1 Å for Sr", "hse06_gap_eV": 0.52, "r2scan_rvv10_gap_without_spin_orbit_coupling_eV": 0.11, "spin_orbit_coupling_included": true, "bare_ionisation_energy_eV": 3.52, "bare_electron_affinity_eV": 3.0}, "film": {"formula": "Al", "space_group": "Fm-3m", "lattice_lengths_A": [3.978, 3.978, 3.978], "face": "(100)", "cells_in_the_ending": 1, "outer_planes_before_relaxing": "Al, Al at 2.0 Å", "note": "The lattice lengths are the unstrained crystal's, and the bare levels the strained film's.", "bare_work_function_eV": 4.38}, "fit": "9 cells of Al(100) on 2 of SrCuAs(10-10), with [01-1] along [1-210], in 72.2 Å² and 126 atoms; the film is strained by +0.9% and +0.5% in the plane and −0.6% along its normal", "values": {"electron_barrier_eV": 0.62, "hole_barrier_eV": -0.1, "work_of_separation_J_per_m2": 1.3, "shortest_distance_across_A": 2.34, "interface_dipole_eV": 0.76}, "standard_errors": {"electron_barrier_eV": 0.2, "hole_barrier_eV": 0.2, "interface_dipole_eV": 0.2}, "definitions": {"electron_barrier_eV": "The substrate's conduction edge less the Fermi level.", "hole_barrier_eV": "The Fermi level less the substrate's valence edge.", "work_of_separation_J_per_m2": "The energy to part the interface into two relaxed slabs, with the film still strained.", "shortest_distance_across_A": "The shortest distance between an atom of the substrate and one of the film.", "interface_dipole_eV": "How far joining raises the film's levels against the substrate's, from where a common vacuum level puts them.", "standard_errors": "Rough allowances for tied endings, a field in a slab, charge in r²SCAN's bands or a semimetal's gap on the k-mesh. They aren't statistical, and leave out the method's own error."}, "search": ["the learned potential PET-MAD, with D3's dispersion, relaxed 32 placings, and has a work of separation of 1.44 J/m² for this one", "SrCuAs ends, before relaxing and in one cell of its face, in Cu, As at 1.2 Å, Sr₂ at 2.4 Å"], "other_endings": [], "bonding": "shortest distance across 2.34 Å (Al–Cu, the film's atom first); contacts within 1.17 times their covalent radii and 0.7 Å of both atoms' shortest: Al–Cu 11.1 per nm² at 2.34–2.68 Å", "structure": {"cell_A": [[8.484, 0.0, 0.0], [0.0, 8.512, 0.0], [0.0, 0.0, 48.0]], "symbols": "Cu As Sr Sr Cu As Cu As Sr Sr Cu As Cu As Sr Sr Cu As Cu As Sr Sr Cu As Cu As Sr Sr Cu As Cu As Sr Sr As Cu Cu As Sr Sr Cu As Cu As Sr Sr Cu As Cu As Sr Sr Cu As Cu As Sr Sr Cu As Cu As Sr Sr Cu As Cu As Sr Sr As Cu Al Al Al Al Al Al Al Al Al Al Al Al Al Al Al Al Al Al Al Al Al Al Al Al Al Al Al Al Al Al Al Al Al Al Al Al Al Al Al Al Al Al Al Al Al Al Al Al Al Al Al Al Al Al", "substrate_atoms": 72, "positions_from_the_learned_potential_A": [[2.12, 6.38, 7.09], [8.48, 6.38, 7.92], [2.12, 0.02, 9.19], [2.12, 4.23, 9.19], [4.24, 6.38, 10.36], [4.24, 2.13, 10.32], [2.12, 2.13, 11.58], [2.12, 6.38, 11.57], [0.0, 0.0, 12.8], [0.0, 4.26, 12.8], [2.12, 6.38, 14.03], [2.12, 2.13, 14.03], [0.0, 2.13, 15.25], [0.0, 6.38, 15.25], [2.12, 0.0, 16.48], [2.12, 4.26, 16.48], [4.24, 6.38, 17.7], [4.24, 2.13, 17.7], [2.12, 2.13, 18.93], [2.12, 6.38, 18.93], [0.0, 0.0, 20.15], [0.0, 4.26, 20.15], [2.12, 6.38, 21.37], [2.12, 2.13, 21.37], [0.0, 2.13, 22.6], [0.0, 6.38, 22.6], [2.12, 8.5, 23.83], [2.12, 4.27, 23.83], [4.24, 6.39, 25.05], [4.21, 2.13, 25.04], [2.12, 2.13, 26.26], [2.12, 6.38, 26.26], [0.01, 8.37, 27.61], [0.01, 4.4, 27.6], [2.11, 2.13, 28.66], [8.22, 2.13, 29.74], [6.36, 6.38, 7.09], [4.24, 6.38, 7.92], [6.37, 0.02, 9.19], [6.36, 4.23, 9.19], [8.48, 6.38, 10.36], [0.0, 2.13, 10.32], [6.36, 2.13, 11.58], [6.36, 6.38, 11.57], [4.24, 0.0, 12.8], [4.24, 4.26, 12.8], [6.36, 6.38, 14.03], [6.36, 2.13, 14.03], [4.24, 2.13, 15.25], [4.24, 6.38, 15.25], [6.36, 0.0, 16.48], [6.36, 4.26, 16.48], [8.48, 6.38, 17.7], [8.48, 2.13, 17.7], [6.36, 2.13, 18.93], [6.36, 6.38, 18.93], [4.24, 0.0, 20.15], [4.24, 4.26, 20.15], [6.36, 6.38, 21.37], [6.36, 2.13, 21.37], [4.24, 2.13, 22.6], [4.24, 6.38, 22.6], [6.36, 8.48, 23.82], [6.36, 4.29, 23.81], [8.48, 6.39, 25.05], [0.03, 2.13, 25.04], [6.36, 2.13, 26.01], [6.36, 6.38, 26.27], [4.23, 8.36, 27.62], [4.22, 4.39, 27.59], [6.36, 2.12, 28.32], [4.49, 2.14, 29.7], [2.15, 2.14, 40.91], [0.74, 3.56, 38.89], [2.15, 2.15, 36.89], [0.72, 3.56, 34.87], [2.14, 2.15, 32.92], [0.8, 3.76, 31.05], [4.98, 2.14, 40.91], [3.56, 3.56, 38.89], [4.98, 2.15, 36.89], [3.57, 3.56, 34.87], [5.02, 2.15, 32.8], [3.51, 3.76, 31.08], [7.81, 2.14, 40.91], [6.39, 3.56, 38.89], [7.81, 2.15, 36.89], [6.39, 3.55, 34.87], [7.78, 2.15, 32.76], [6.37, 3.66, 30.72], [2.15, 7.82, 40.91], [0.74, 0.73, 38.89], [2.15, 7.82, 36.89], [0.72, 0.73, 34.87], [2.15, 7.74, 32.99], [0.8, 0.51, 31.05], [4.98, 7.82, 40.91], [3.56, 0.73, 38.89], [4.98, 7.82, 36.89], [3.58, 0.73, 34.87], [5.02, 7.78, 32.92], [3.51, 0.53, 31.09], [7.81, 7.82, 40.91], [6.39, 0.73, 38.89], [7.81, 7.82, 36.89], [6.4, 0.74, 34.87], [7.77, 7.78, 32.91], [6.38, 0.61, 30.73], [2.15, 4.98, 40.91], [0.74, 6.4, 38.89], [2.15, 4.98, 36.89], [0.71, 6.4, 34.92], [2.15, 5.06, 32.98], [0.69, 6.39, 30.82], [4.98, 4.98, 40.91], [3.56, 6.4, 38.89], [4.98, 4.98, 36.89], [3.59, 6.4, 34.92], [5.02, 5.03, 32.91], [3.58, 6.4, 30.84], [7.81, 4.98, 40.91], [6.39, 6.4, 38.89], [7.81, 4.98, 36.89], [6.4, 6.4, 34.93], [7.77, 5.02, 32.9], [6.38, 6.39, 30.67]], "relaxed_positions_A": [[2.12, 6.38, 7.09], [8.48, 6.38, 7.92], [2.12, 0.02, 9.19], [2.12, 4.23, 9.19], [4.24, 6.38, 10.36], [4.24, 2.13, 10.32], [2.12, 2.13, 11.58], [2.12, 6.38, 11.57], [0.0, 0.0, 12.8], [0.0, 4.26, 12.8], [2.12, 6.38, 14.03], [2.12, 2.13, 14.03], [0.0, 2.13, 15.25], [0.0, 6.38, 15.25], [2.12, 0.0, 16.48], [2.12, 4.26, 16.48], [4.24, 6.38, 17.7], [4.24, 2.13, 17.7], [2.12, 2.13, 18.93], [2.12, 6.38, 18.93], [0.0, 0.0, 20.15], [0.0, 4.26, 20.15], [2.12, 6.38, 21.37], [2.12, 2.13, 21.37], [0.0, 2.13, 22.6], [0.0, 6.38, 22.6], [2.12, 8.49, 23.83], [2.12, 4.27, 23.83], [4.25, 6.39, 25.04], [4.22, 2.13, 25.05], [2.12, 2.13, 26.24], [2.12, 6.39, 26.26], [0.02, 8.37, 27.59], [0.02, 4.4, 27.59], [2.13, 2.13, 28.62], [8.3, 2.14, 29.7], [6.36, 6.38, 7.09], [4.24, 6.38, 7.92], [6.37, 0.02, 9.19], [6.36, 4.23, 9.19], [8.48, 6.38, 10.36], [0.0, 2.13, 10.32], [6.36, 2.13, 11.58], [6.36, 6.38, 11.57], [4.24, 0.0, 12.8], [4.24, 4.26, 12.8], [6.36, 6.38, 14.03], [6.36, 2.13, 14.03], [4.24, 2.13, 15.25], [4.24, 6.38, 15.25], [6.36, 0.0, 16.48], [6.36, 4.26, 16.48], [8.48, 6.38, 17.7], [8.48, 2.13, 17.7], [6.36, 2.13, 18.93], [6.36, 6.38, 18.93], [4.24, 0.0, 20.15], [4.24, 4.26, 20.15], [6.36, 6.38, 21.37], [6.36, 2.13, 21.37], [4.24, 2.13, 22.6], [4.24, 6.38, 22.6], [6.36, 8.48, 23.82], [6.36, 4.29, 23.82], [8.48, 6.39, 25.04], [0.03, 2.13, 25.05], [6.37, 2.13, 26.04], [6.37, 6.39, 26.26], [4.23, 8.37, 27.59], [4.23, 4.4, 27.59], [6.37, 2.13, 28.36], [4.44, 2.14, 29.69], [2.14, 2.14, 40.87], [0.73, 3.56, 38.85], [2.15, 2.14, 36.85], [0.72, 3.57, 34.8], [2.14, 2.14, 32.89], [0.77, 3.77, 31.09], [4.97, 2.14, 40.87], [3.56, 3.56, 38.85], [4.97, 2.14, 36.85], [3.57, 3.57, 34.8], [5.0, 2.14, 32.78], [3.52, 3.77, 31.1], [7.8, 2.14, 40.87], [6.39, 3.56, 38.85], [7.8, 2.14, 36.85], [6.39, 3.54, 34.8], [7.77, 2.14, 32.77], [6.38, 3.63, 30.77], [2.14, 7.81, 40.87], [0.73, 0.72, 38.85], [2.15, 7.82, 36.85], [0.72, 0.72, 34.8], [2.14, 7.74, 32.99], [0.77, 0.52, 31.09], [4.97, 7.81, 40.87], [3.56, 0.72, 38.85], [4.97, 7.82, 36.85], [3.57, 0.72, 34.8], [5.01, 7.79, 32.93], [3.52, 0.52, 31.1], [7.8, 7.81, 40.87], [6.39, 0.72, 38.85], [7.8, 7.82, 36.85], [6.39, 0.74, 34.8], [7.77, 7.79, 32.93], [6.38, 0.65, 30.77], [2.14, 4.98, 40.87], [0.73, 6.4, 38.85], [2.15, 4.98, 36.85], [0.71, 6.4, 34.87], [2.14, 5.05, 32.99], [0.72, 6.4, 30.94], [4.97, 4.98, 40.87], [3.56, 6.4, 38.85], [4.97, 4.98, 36.85], [3.58, 6.4, 34.87], [5.01, 5.01, 32.93], [3.57, 6.4, 30.94], [7.8, 4.98, 40.87], [6.39, 6.4, 38.85], [7.8, 4.98, 36.85], [6.39, 6.4, 34.87], [7.77, 5.0, 32.93], [6.39, 6.4, 30.81]], "largest_force_eV_per_A": 0.031}, "notes_on_the_results": {"known_limit": "Against measurements of liquid metals on crystals with a gap, this method's works of separation did worse than predicting no change. They are those of ideal, clean faces, and can be many times the measured ones, above all on diamond, SiC and nitrides. ", "warnings": ["The Fermi level has reached r²SCAN's own valence band, whose carriers hold it back, so the barriers are less sure. The edges are read just behind the relaxed atoms.", "A negative barrier's size isn't reliable, since the edges were corrected after the charge had settled, and the k-mesh misses the band's extremum. It means that there is little or no barrier, and that the other is about the gap."]}, "run_times": ["structure search with the learned potential PET-MAD and D3 (126 atoms): 176 s on 16 vCPUs (AMD EPYC).", "r²SCAN+rVV10 potentials and edges of a bulk crystal in our DFT code (6 atoms): 8 s on 16 vCPUs (AMD EPYC).", "HSE06 band edges of a bulk crystal in our DFT code (6 atoms): 10 s on 16 vCPUs (AMD EPYC).", "r²SCAN+rVV10 relaxation of a slab in our DFT code, 3 runs (54 to 126 atoms): 44 to 273 s each on 16 vCPUs (AMD EPYC).", "r²SCAN+rVV10 single point of a slab in our DFT code, 3 runs (54 to 126 atoms): 15 to 240 s each on 16 vCPUs (AMD EPYC)."]}